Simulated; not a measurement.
{"material": "Im-3m Ta(110) on I4₁/amd HfSiO₄(110)", "family": "metals on semiconductors and insulators", "design": {"substrate": "HfSiO4", "film": "Ta", "fit": 1}, "method": "One abrupt interface between two stoichiometric slabs in vacuum, at 0 K, with the film strained to the substrate. Indices are on the axes of each space group's standard setting. Each crystal was relaxed beforehand in r²SCAN+rVV10 in VASP. The learned potential PET-MAD ranked its faces and endings, and with D3 chose the arrangement, and but for magnetic metals and some other magnets set the film's thinning and inner displacements and each slab's far face, which DFT holds as they are. r²SCAN+rVV10 in our DFT code (PAW, 480 eV, dipole correction) relaxed up to 6 Å on each side of the interface, and the same atoms of each slab alone, for up to three pairs of endings. The values are those of the pair with the highest work of separation less the cost of its two cuts, which is the potential's less what the bare slabs gain in DFT. Band edges are those of the unstrained bulk crystals in HSE06, plus any spin–orbit shift from r²SCAN in VASP, lined up by the atoms' potentials in each slab's middle, and followed to the interface along any field there.", "check_against_measurements": {"summary": "The barriers were compared with published measurements on 249 pairs, whatever face was measured and with a pair's two barriers related by its measured gap, and were 0.45 eV off for electrons and 0.53 for holes (root mean square), with the largest misses on wide gaps. Their differences between two substrates under one metal beat predicting none, though for electrons only narrowly without the gaps of over 5 eV, but those between two metals on one substrate didn't: they were 0.44 eV off against 0.38, though 70% of those measured at 0.2 eV or more had the right sign. The works were compared with those of 62 pairs, mostly from liquid drops on ceramics or glass and then raised by 28% (the median by which the solid metals' calculated surface energies exceed their liquids' measured surface tensions), and were 0.76 J/m² too high on average, most of all on nitrides, SiC and diamond, and their differences were worse than predicting none (1.04 against 0.54 J/m²). The dipole is unchecked. Where two metals' barriers were calculated to differ by 0.65 eV or more, the measured difference was typically a third of that, so a ranking of metals is the calculation's, and may not hold in real contacts. The 25 electron barriers that were calculated at 0.6 eV or less, with 1.5 eV or more for holes, were 0.5 eV too low on average. About a fifth of the library was added after this comparison: most of its magnets, ordered alloys and semimetals, every crystal of over 24 atoms, and those with Pr, Nd or a noble gas. Eleven electron barriers with those metals, seven of them Cr's, were then 0.77 eV off, or 0.43 without Cr on BN, which was 2.2 eV too low. Three more were stopped unfinished.", "properties": {"electron barrier": {"bar": "missed, with an error in a change of substrate of 0.63 eV, against a bar of 0.40 and 1.31 for predicting no change", "least_change_taken_as_resolved": "0.65 eV"}, "hole barrier": {"bar": "missed, with an error in a change of substrate of 0.80 eV, against a bar of 0.40 and 1.71 for predicting no change", "least_change_taken_as_resolved": "0.8 eV"}}, "failed": {"a barrier's change between two metals on one substrate": "an error of 0.44 eV, against a bar of 0.40 and 0.38 for predicting no change", "work of separation": "an error in a change of 1.04 J/m², against a bar of 0.45 and 0.54 for predicting no change"}}, "known_limit": "Against measurements of liquid metals on crystals with a gap, this method's works of separation did worse than predicting no change. They are those of ideal, clean faces, and can be many times the measured ones, above all on diamond, SiC and nitrides.", "warnings": ["Nothing tests how far the two crystals would react in time, or whether this interface could be grown. Other faces, endings or oxygen contents can give very different values."], "substrate": {"formula": "HfSiO4", "space_group": "I4_1/amd", "lattice_lengths_A": [6.557, 6.557, 5.963], "face": "(110)", "cells_in_the_ending": 1, "outer_planes_before_relaxing": "O₂, HfSi at 0.9 Å, O₂ at 1.7 Å, O₂ at 2.3 Å", "on_the_relaxed_bare_face": "each element's outermost atom lies at a depth of 0.0 Å for O, 0.8 Å for Si and 1.0 Å for Hf", "hse06_gap_eV": 7.29, "r2scan_rvv10_gap_without_spin_orbit_coupling_eV": 6.06, "spin_orbit_coupling_included": true, "bare_ionisation_energy_eV": 9.47, "bare_electron_affinity_eV": 2.18}, "film": {"formula": "Ta", "space_group": "Im-3m", "lattice_lengths_A": [3.294, 3.294, 3.294], "face": "(110)", "cells_in_the_ending": 1, "outer_planes_before_relaxing": "Ta, Ta at 2.3 Å", "note": "The lattice lengths are the unstrained crystal's, and the bare levels the strained film's.", "bare_work_function_eV": 4.91}, "fit": "7 cells of Ta(110) on 2 of HfSiO₄(110), with [1-1-3] along [1-1-1], in 55.3 Å² and 131 atoms; the film is strained by +2.1% and +0.8% in the plane and −1.6% along its normal", "values": {"electron_barrier_eV": 1.99, "hole_barrier_eV": 5.3, "work_of_separation_J_per_m2": 1.99, "shortest_distance_across_A": 2.05, "interface_dipole_eV": 0.74}, "standard_errors": {}, "definitions": {"electron_barrier_eV": "The substrate's conduction edge less the Fermi level.", "hole_barrier_eV": "The Fermi level less the substrate's valence edge.", "work_of_separation_J_per_m2": "The energy to part the interface into two relaxed slabs, with the film still strained.", "shortest_distance_across_A": "The shortest distance between an atom of the substrate and one of the film.", "interface_dipole_eV": "How far joining raises the film's levels against the substrate's, from where a common vacuum level puts them."}, "search": ["the learned potential PET-MAD, with D3's dispersion, relaxed 32 placings, and has a work of separation of 2.00 J/m² for this one", "HfSiO₄ ends, before relaxing and in one cell of its face, in O₂, HfSi at 0.9 Å, O₂ at 1.7 Å, O₂ at 2.3 Å"], "other_endings": [], "bonding": "shortest distance across 2.05 Å (Ta–O, the film's atom first); contacts within 1.17 times their covalent radii and 0.7 Å of both atoms' shortest: Ta–O 10.9 per nm² at 2.05–2.29 Å, Ta–Hf 3.6 per nm² at 2.96 Å", "structure": {"cell_A": [[5.512, 0.0, 0.0], [0.937, 10.03, 0.0], [0.0, 0.0, 43.2]], "symbols": "O O Hf Si O O O O Hf Si O O O O Hf Si O O O O Hf Si O O O O Hf Si O O O O Hf Si O O O O Hf Si O O O O Hf Si O O O O Hf Si O O O O Hf Si O O O O Hf Si O O O O Hf Si O O O O Hf Si O O O O Hf Si O O O O Hf Si O O O O Hf Si O O Ta Ta Ta Ta Ta Ta Ta Ta Ta Ta Ta Ta Ta Ta Ta Ta Ta Ta Ta Ta Ta Ta Ta Ta Ta Ta Ta Ta Ta Ta Ta Ta Ta Ta Ta", "substrate_atoms": 96, "positions_from_the_learned_potential_A": [[4.17, 1.08, 7.09], [4.59, 3.93, 7.07], [3.69, 10.03, 8.13], [4.37, 2.51, 7.87], [3.02, 2.21, 8.82], [5.7, 2.81, 8.84], [1.32, 0.43, 9.51], [1.9, 4.59, 9.52], [1.61, 2.51, 10.34], [5.51, 0.0, 10.37], [5.38, 1.36, 11.23], [3.36, 3.65, 11.22], [0.61, 3.65, 11.82], [2.62, 1.36, 11.81], [4.37, 2.51, 12.68], [2.76, -0.0, 12.68], [4.68, 4.57, 13.54], [4.06, 0.44, 13.54], [2.92, 2.95, 14.14], [0.31, 2.07, 14.14], [5.51, -0.0, 15.0], [1.61, 2.51, 15.0], [1.47, 3.88, 15.85], [1.75, 1.14, 15.85], [4.51, 1.14, 16.46], [4.23, 3.88, 16.46], [2.76, -0.0, 17.31], [4.37, 2.51, 17.31], [3.06, 2.07, 18.17], [5.67, 2.95, 18.17], [1.3, 0.44, 18.77], [1.92, 4.57, 18.77], [1.61, 2.51, 19.63], [5.51, -0.0, 19.63], [5.38, 1.36, 20.52], [3.36, 3.66, 20.52], [0.6, 3.66, 21.14], [2.62, 1.35, 21.14], [4.37, 2.51, 21.93], [3.71, 10.01, 21.98], [4.71, 4.58, 22.9], [4.03, 0.43, 22.9], [2.94, 2.98, 23.4], [0.28, 2.04, 23.41], [0.05, 0.01, 24.25], [1.61, 2.51, 24.19], [1.37, 3.94, 24.93], [1.86, 1.08, 24.93], [1.88, 6.09, 7.09], [2.3, 8.94, 7.07], [5.98, 5.01, 8.13], [2.08, 7.52, 7.87], [0.73, 7.23, 8.82], [3.42, 7.83, 8.84], [4.54, 5.44, 9.51], [5.12, 9.61, 9.52], [4.84, 7.52, 10.34], [3.22, 5.02, 10.37], [3.09, 6.38, 11.23], [1.07, 8.67, 11.22], [3.83, 8.67, 11.82], [5.84, 6.38, 11.81], [2.08, 7.52, 12.68], [5.98, 5.02, 12.68], [2.39, 9.59, 13.54], [1.77, 5.46, 13.54], [6.14, 7.96, 14.14], [3.53, 7.08, 14.14], [3.22, 5.02, 15.0], [4.84, 7.52, 15.0], [4.7, 8.89, 15.85], [4.98, 6.15, 15.85], [2.22, 6.15, 16.46], [1.94, 8.89, 16.46], [5.98, 5.02, 17.31], [2.08, 7.52, 17.31], [0.78, 7.08, 18.17], [3.38, 7.96, 18.17], [4.53, 5.46, 18.77], [5.15, 9.59, 18.77], [4.84, 7.52, 19.63], [3.22, 5.02, 19.63], [3.08, 6.37, 20.52], [1.08, 8.67, 20.52], [3.85, 8.64, 21.14], [5.82, 6.4, 21.14], [2.08, 7.52, 21.96], [5.96, 5.03, 21.98], [2.41, 9.53, 22.84], [1.75, 5.51, 22.84], [6.13, 7.99, 23.54], [3.55, 7.05, 23.54], [3.18, 5.0, 24.25], [4.84, 7.52, 24.42], [4.6, 8.85, 25.36], [5.08, 6.2, 25.36], [3.85, 5.37, 36.13], [2.34, 6.08, 33.96], [3.85, 5.36, 31.63], [2.34, 6.08, 29.33], [3.86, 5.4, 27.12], [3.33, 8.24, 36.13], [1.82, 8.95, 33.96], [3.33, 8.23, 31.63], [1.82, 8.95, 29.33], [3.24, 8.34, 27.04], [1.87, 1.07, 36.13], [0.36, 1.78, 33.96], [1.87, 1.06, 31.63], [0.34, 1.79, 29.34], [1.74, 1.08, 26.97], [1.35, 3.94, 36.13], [5.36, 4.65, 33.96], [1.35, 3.93, 31.63], [5.37, 4.64, 29.3], [1.49, 3.94, 26.97], [0.83, 6.8, 36.13], [4.84, 7.52, 33.96], [0.83, 6.79, 31.63], [4.84, 7.52, 29.25], [0.93, 6.7, 27.04], [5.83, 9.67, 36.13], [3.38, 0.35, 33.96], [5.82, 9.66, 31.63], [3.37, 0.35, 29.3], [5.82, 9.65, 27.12], [4.37, 2.5, 36.13], [2.86, 3.22, 33.96], [4.37, 2.5, 31.63], [2.88, 3.21, 29.34], [4.37, 2.51, 27.18]], "relaxed_positions_A": [[4.17, 1.08, 7.09], [4.59, 3.93, 7.07], [3.69, 10.03, 8.13], [4.37, 2.51, 7.87], [3.02, 2.21, 8.82], [5.7, 2.81, 8.84], [1.32, 0.43, 9.51], [1.9, 4.59, 9.52], [1.61, 2.51, 10.34], [5.51, 0.0, 10.37], [5.38, 1.36, 11.23], [3.36, 3.65, 11.22], [0.61, 3.65, 11.82], [2.62, 1.36, 11.81], [4.37, 2.51, 12.68], [2.76, 0.0, 12.68], [4.68, 4.57, 13.54], [4.06, 0.44, 13.54], [2.92, 2.95, 14.14], [0.31, 2.07, 14.14], [5.51, 0.0, 15.0], [1.61, 2.51, 15.0], [1.47, 3.88, 15.85], [1.75, 1.14, 15.85], [4.51, 1.14, 16.46], [4.23, 3.88, 16.46], [2.76, 0.0, 17.31], [4.37, 2.51, 17.31], [3.06, 2.07, 18.17], [5.67, 2.95, 18.17], [1.3, 0.44, 18.77], [1.92, 4.57, 18.77], [1.61, 2.51, 19.63], [5.51, 0.0, 19.63], [5.37, 1.37, 20.49], [3.37, 3.65, 20.49], [0.62, 3.66, 21.1], [2.6, 1.35, 21.1], [4.37, 2.51, 21.94], [3.7, 10.02, 21.97], [4.71, 4.56, 22.85], [4.03, 0.45, 22.85], [2.93, 2.98, 23.36], [0.3, 2.04, 23.37], [0.03, 0.02, 24.24], [1.61, 2.51, 24.19], [1.35, 3.95, 24.89], [1.87, 1.06, 24.89], [1.88, 6.09, 7.09], [2.3, 8.94, 7.07], [5.98, 5.01, 8.13], [2.08, 7.52, 7.87], [0.73, 7.23, 8.82], [3.42, 7.83, 8.84], [4.54, 5.44, 9.51], [5.12, 9.61, 9.52], [4.84, 7.52, 10.34], [3.22, 5.02, 10.37], [3.09, 6.38, 11.23], [1.07, 8.67, 11.22], [3.83, 8.67, 11.82], [5.84, 6.38, 11.81], [2.08, 7.52, 12.68], [5.98, 5.02, 12.68], [2.39, 9.59, 13.54], [1.77, 5.46, 13.54], [6.14, 7.96, 14.14], [3.53, 7.08, 14.14], [3.22, 5.02, 15.0], [4.84, 7.52, 15.0], [4.7, 8.89, 15.85], [4.98, 6.15, 15.85], [2.22, 6.15, 16.46], [1.94, 8.89, 16.46], [5.98, 5.02, 17.31], [2.08, 7.52, 17.31], [0.78, 7.08, 18.17], [3.38, 7.96, 18.17], [4.53, 5.46, 18.77], [5.15, 9.59, 18.77], [4.84, 7.52, 19.63], [3.22, 5.02, 19.63], [3.08, 6.38, 20.5], [1.08, 8.67, 20.5], [3.86, 8.65, 21.11], [5.82, 6.4, 21.11], [2.08, 7.52, 21.98], [5.97, 5.03, 21.97], [2.41, 9.53, 22.81], [1.76, 5.52, 22.81], [6.12, 7.99, 23.5], [3.55, 7.05, 23.5], [3.19, 4.99, 24.24], [4.84, 7.52, 24.39], [4.61, 8.85, 25.32], [5.07, 6.19, 25.32], [3.85, 5.38, 36.08], [2.34, 6.09, 33.92], [3.85, 5.37, 31.58], [2.34, 6.09, 29.33], [3.85, 5.42, 27.09], [3.33, 8.25, 36.08], [1.82, 8.96, 33.92], [3.33, 8.24, 31.58], [1.82, 8.96, 29.33], [3.22, 8.32, 27.06], [1.88, 1.08, 36.08], [0.37, 1.8, 33.92], [1.87, 1.07, 31.58], [0.36, 1.81, 29.33], [1.72, 1.08, 26.94], [1.36, 3.95, 36.08], [5.36, 4.66, 33.92], [1.35, 3.94, 31.58], [5.37, 4.64, 29.28], [1.5, 3.93, 26.94], [0.84, 6.81, 36.08], [4.84, 7.53, 33.92], [0.83, 6.81, 31.58], [4.84, 7.52, 29.28], [0.94, 6.72, 27.06], [5.83, 9.68, 36.08], [3.38, 0.36, 33.92], [5.83, 9.67, 31.58], [3.37, 0.37, 29.28], [5.83, 9.63, 27.09], [4.37, 2.52, 36.08], [2.86, 3.23, 33.92], [4.37, 2.51, 31.58], [2.87, 3.2, 29.33], [4.37, 2.51, 27.13]], "largest_force_eV_per_A": 0.078}, "run_times": ["structure search with the learned potential PET-MAD and D3 (131 atoms): 290 s on 16 vCPUs (AMD EPYC).", "r²SCAN+rVV10 potentials and edges of a bulk crystal in our DFT code (12 atoms): 7 s on 16 vCPUs (AMD EPYC).", "HSE06 band edges of a bulk crystal in our DFT code (12 atoms): 29 s on 16 vCPUs (Intel Xeon).", "r²SCAN+rVV10 relaxation of a slab in our DFT code, 3 runs (35 to 131 atoms): 68 to 622 s each on 16 vCPUs (Intel Xeon).", "r²SCAN+rVV10 single point of a slab in our DFT code, 3 runs (35 to 131 atoms): 62 to 353 s each on 16 vCPUs (Intel Xeon)."]}